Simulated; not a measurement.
{"material": "Pnma GeS(100) on R3m MoS₂(0001)", "family": "junctions of semiconductors and insulators", "design": {"substrate": "MoS2 R3m", "film": "GeS", "fit": 1}, "method": "One abrupt interface between two stoichiometric slabs in vacuum, at 0 K, with the film strained to the substrate. Indices are on the axes of each space group's standard setting. Each crystal was relaxed beforehand in r²SCAN+rVV10 in VASP. The learned potential PET-MAD ranked its faces and endings, and with D3 chose the arrangement, and but for magnetic metals and some other magnets set the film's thinning and inner displacements and each slab's far face, which DFT holds as they are. r²SCAN+rVV10 in our DFT code (PAW, 480 eV, dipole correction) relaxed up to 6 Å on each side of the interface, and the same atoms of each slab alone, for up to three pairs of endings. The values are those of the pair with the highest work of separation less the cost of its two cuts, which is the potential's less what the bare slabs gain in DFT. Band edges are those of the unstrained bulk crystals in HSE06, plus any spin–orbit shift from r²SCAN in VASP, lined up by the atoms' potentials in each slab's middle, and followed to the interface along any field there.", "check_against_measurements": {"summary": "The valence offsets were compared with published measurements on 103 pairs, whatever face was measured, and the conduction offsets on 40, many of them derived from measured gaps. They were 0.91 and 0.93 eV off (root mean square). Half of the valence offsets were within 0.38 eV, but 19 missed by over 1 eV, and the worst by 3.9 eV. Sorted afterwards, those with a face that is said to be made neutral by a partly filled plane, or with a warning of a field, did no better than predicting no change, and those with a gap of over 6 eV were about 1.2 eV off. The work and the dipole are unchecked. About a fifth of the library was added after this comparison: most of its magnets, ordered alloys and semimetals, every crystal of over 24 atoms, and those with Pr, Nd or a noble gas.", "properties": {"valence offset": {"bar": "missed, with a mean error in a change of 0.92 eV, against a bar of 0.35 and 1.76 for predicting no change", "least_change_taken_as_resolved": "0.95 eV"}, "conduction offset": {"bar": "missed, with a mean error in a change of 0.70 eV, against a bar of 0.35 and 1.42 for predicting no change", "least_change_taken_as_resolved": "0.95 eV"}}}, "known_limit": "Our DFT code often warns that a k-mesh, which is shifted off Γ, lacks the crystal's symmetry. For 107 bulk crystals with that warning, the HSE06 gaps were within 0.1 eV of VASP's. Its effect on the slabs is untested.", "warnings": ["Nothing tests how far the two crystals would react in time, or whether this interface could be grown. Other faces, endings or oxygen contents can give very different values."], "substrate": {"formula": "MoS2", "space_group": "R3m", "lattice_lengths_A": [3.178, 3.178, 18.608], "face": "(0001)", "cells_in_the_ending": 1, "outer_planes_before_relaxing": "S, Mo at 1.6 Å", "on_the_relaxed_bare_face": "each element's outermost atom lies at a depth of 0.0 Å for S and 1.6 Å for Mo", "hse06_gap_eV": 1.41, "r2scan_rvv10_gap_without_spin_orbit_coupling_eV": 1.02, "spin_orbit_coupling_included": true, "bare_ionisation_energy_eV": 5.74, "bare_electron_affinity_eV": 4.33}, "film": {"formula": "GeS", "space_group": "Pnma", "lattice_lengths_A": [10.519, 3.602, 4.409], "face": "(100)", "cells_in_the_ending": 1, "outer_planes_before_relaxing": "GeS, GeS at 2.5 Å", "on_the_relaxed_bare_face": "each element's outermost atom lies at a depth of 0.0 Å for Ge and 0.3 Å for S", "note": "The lattice lengths are the unstrained crystal's, and the bare levels the strained film's.", "hse06_gap_eV": 1.69, "r2scan_rvv10_gap_without_spin_orbit_coupling_eV": 1.3, "spin_orbit_coupling_included": true, "bare_ionisation_energy_eV": 5.07, "bare_electron_affinity_eV": 3.39}, "fit": "4 cells of GeS(100) on 7 of MoS₂(0001), with [021] along [41-50], in 61.2 Å² and 164 atoms; the film is strained by +1.1% and −4.7% in the plane and +0.8% along its normal", "values": {"valence_offset_eV": 0.52, "conduction_offset_eV": 0.8, "work_of_separation_J_per_m2": 0.42, "shortest_distance_across_A": 3.27, "interface_dipole_eV": -0.14, "alignment": "staggered (type II), with the lower conduction edge in MoS₂ and the higher valence edge in GeS"}, "standard_errors": {}, "definitions": {"valence_offset_eV": "The film's valence edge less the substrate's.", "conduction_offset_eV": "The film's conduction edge less the substrate's.", "work_of_separation_J_per_m2": "The energy to part the interface into two relaxed slabs, with the film still strained.", "shortest_distance_across_A": "The shortest distance between an atom of the substrate and one of the film.", "interface_dipole_eV": "How far joining raises the film's levels against the substrate's, from where a common vacuum level puts them."}, "search": ["the learned potential PET-MAD, with D3's dispersion, relaxed 32 placings, and has a work of separation of 0.39 J/m² for this one", "MoS₂ ends, before relaxing and in one cell of its face, in S, Mo at 1.6 Å", "GeS ends, before relaxing and in one cell of its face, in GeS, GeS at 2.5 Å"], "other_endings": [], "bonding": "shortest distance across 3.27 Å (Ge–S, the film's atom first); contacts within 1.17 times their covalent radii and 0.7 Å of both atoms' shortest: none", "structure": {"cell_A": [[-1.589, 8.256, 0.0], [-6.355, -5.504, 0.0], [0.0, 0.0, 64.0]], "symbols": "S Mo S S Mo S S Mo S S Mo S S Mo S S Mo S S Mo S S Mo S S Mo S S Mo S S Mo S S Mo S S Mo S S Mo S S Mo S S Mo S S Mo S S Mo S S Mo S S Mo S S Mo S S Mo S S Mo S S Mo S S Mo S S Mo S S Mo S S Mo S Ge S S Ge Ge S S Ge Ge S S Ge Ge S S Ge Ge S S Ge Ge S S Ge Ge S S Ge Ge S S Ge Ge S S Ge Ge S S Ge Ge S S Ge Ge S S Ge Ge S S Ge Ge S S Ge Ge S S Ge Ge S S Ge Ge S S Ge Ge S S Ge Ge S S Ge Ge S S Ge", "substrate_atoms": 84, "positions_from_the_learned_potential_A": [[-3.18, -1.83, 7.64], [-3.18, 0.01, 9.19], [-3.18, -1.82, 10.75], [-4.77, -2.75, 13.78], [-4.77, -0.92, 15.34], [-4.77, -2.75, 16.89], [-4.77, -0.92, 19.98], [-3.18, -1.83, 21.54], [-4.77, -0.92, 23.09], [-3.18, -1.85, 26.12], [-3.17, -0.02, 27.67], [-3.18, -1.85, 29.22], [-4.77, 0.93, 7.64], [-4.77, 2.76, 9.19], [-4.77, 0.93, 10.75], [-6.36, 0.0, 13.78], [-6.36, 1.83, 15.34], [-6.36, 0.0, 16.89], [-6.36, 1.83, 19.98], [-4.77, 0.92, 21.54], [-6.36, 1.83, 23.09], [-4.76, 0.9, 26.12], [-4.76, 2.73, 27.68], [-4.77, 0.9, 29.22], [-1.59, 0.93, 7.64], [-1.59, 2.76, 9.19], [-1.59, 0.93, 10.75], [-3.18, 0.0, 13.78], [-3.18, 1.83, 15.34], [-3.18, 0.0, 16.89], [-3.18, 1.83, 19.98], [-1.59, 0.92, 21.54], [-3.18, 1.83, 23.09], [-1.59, 0.9, 26.12], [-1.59, 2.73, 27.67], [-1.58, 0.9, 29.23], [-3.18, 3.68, 7.64], [-3.18, 5.51, 9.19], [-3.18, 3.68, 10.75], [-4.77, 2.75, 13.78], [-4.77, 4.59, 15.34], [-4.77, 2.75, 16.89], [-4.77, 4.59, 19.98], [-3.18, 3.67, 21.54], [-4.77, 4.59, 23.09], [-3.18, 3.65, 26.12], [-3.17, 5.49, 27.68], [-3.17, 3.65, 29.23], [-6.36, 3.68, 7.64], [-4.77, -2.74, 9.19], [-6.36, 3.68, 10.75], [-0.0, 0.0, 13.78], [-6.36, -3.67, 15.34], [-7.94, 2.75, 16.89], [-6.36, -3.67, 19.98], [-6.36, 3.67, 21.54], [-6.36, -3.67, 23.09], [-6.35, 3.65, 26.12], [-4.77, -2.77, 27.68], [-6.36, 3.65, 29.23], [-6.36, -1.83, 7.64], [-6.36, 0.01, 9.19], [-6.36, -1.82, 10.75], [-1.59, 2.75, 13.78], [-1.59, 4.59, 15.34], [-1.59, 2.75, 16.89], [-1.59, 4.59, 19.98], [-6.36, -1.83, 21.54], [-1.59, 4.59, 23.09], [-6.35, -1.85, 26.12], [-6.36, -0.02, 27.67], [-6.36, -1.85, 29.23], [-1.59, 6.43, 7.64], [-0.0, 0.01, 9.19], [-1.59, 6.43, 10.75], [-3.18, 5.5, 13.78], [-1.59, -0.92, 15.34], [-3.18, 5.5, 16.89], [-1.59, -0.92, 19.98], [-1.59, 6.42, 21.54], [-1.59, -0.92, 23.09], [-1.59, 6.4, 26.11], [-1.59, 8.24, 27.67], [-1.59, 6.41, 29.22], [-2.37, 2.01, 56.36], [-4.77, 2.33, 56.07], [-2.0, 2.33, 54.0], [-1.98, 4.75, 53.72], [-3.29, 1.2, 50.97], [-3.29, 3.62, 50.69], [-6.87, -1.89, 48.59], [-2.9, 3.95, 48.3], [-2.49, 1.94, 45.68], [-4.88, 2.28, 45.39], [-2.1, 2.28, 43.29], [-2.09, 4.7, 43.0], [-3.29, 1.2, 40.38], [-3.29, 3.62, 40.09], [-6.87, -1.89, 37.99], [-2.9, 3.95, 37.71], [-2.44, 2.02, 34.96], [-4.83, 2.36, 34.71], [-2.06, 2.33, 32.6], [-2.03, 4.75, 32.3], [-5.55, -0.74, 56.36], [-1.59, 5.08, 56.07], [-5.17, -0.42, 54.0], [-5.16, 2.0, 53.72], [-6.47, -1.55, 50.97], [-6.47, 0.87, 50.69], [-3.69, 0.86, 48.59], [-6.08, 1.2, 48.3], [-5.67, -0.81, 45.68], [-1.7, 5.03, 45.39], [-5.28, -0.47, 43.29], [-5.27, 1.95, 43.0], [-6.47, -1.55, 40.38], [-6.47, 0.87, 40.09], [-3.69, 0.86, 37.99], [-6.08, 1.2, 37.71], [-5.61, -0.72, 34.94], [-1.65, 5.1, 34.69], [-5.23, -0.41, 32.58], [-5.2, 2.03, 32.32], [-1.57, 7.51, 56.36], [-2.39, -0.42, 56.07], [-7.56, 2.33, 54.0], [-5.96, -3.51, 53.72], [-2.5, 6.71, 50.97], [-0.91, 0.87, 50.69], [-6.07, 3.62, 48.59], [-0.52, 1.2, 48.3], [-1.7, 7.45, 45.68], [-2.5, -0.47, 45.39], [-7.66, 2.28, 43.29], [-6.07, -3.56, 43.0], [-2.5, 6.71, 40.38], [-0.91, 0.87, 40.09], [-6.07, 3.62, 37.99], [-0.52, 1.2, 37.71], [-1.64, 7.53, 34.95], [-2.45, -0.4, 34.71], [-7.62, 2.34, 32.59], [-6.0, -3.49, 32.31], [-4.75, 4.76, 56.36], [-5.57, -3.17, 56.07], [-4.38, 5.08, 54.0], [-2.78, -0.76, 53.72], [-5.68, 3.95, 50.97], [-4.08, -1.89, 50.69], [-2.89, 6.37, 48.59], [-3.69, -1.55, 48.3], [-4.87, 4.69, 45.68], [-5.67, -3.23, 45.39], [-4.48, 5.03, 43.29], [-2.89, -0.81, 43.0], [-5.68, 3.95, 40.38], [-4.08, -1.89, 40.09], [-2.89, 6.37, 37.99], [-3.69, -1.55, 37.71], [-4.81, 4.78, 34.95], [-5.62, -3.15, 34.7], [-4.44, 5.09, 32.59], [-2.82, -0.73, 32.31]], "relaxed_positions_A": [[-3.18, -1.83, 7.64], [-3.18, 0.01, 9.19], [-3.18, -1.82, 10.75], [-4.77, -2.75, 13.78], [-4.77, -0.92, 15.34], [-4.77, -2.75, 16.89], [-4.77, -0.92, 19.98], [-3.18, -1.83, 21.54], [-4.77, -0.92, 23.09], [-3.18, -1.85, 26.16], [-3.18, -0.02, 27.71], [-3.19, -1.85, 29.26], [-4.77, 0.93, 7.64], [-4.77, 2.76, 9.19], [-4.77, 0.93, 10.75], [-6.36, 0.0, 13.78], [-6.36, 1.83, 15.34], [-6.36, 0.0, 16.89], [-6.36, 1.83, 19.98], [-4.77, 0.92, 21.54], [-6.36, 1.83, 23.09], [-4.77, 0.9, 26.16], [-4.77, 2.74, 27.71], [-4.76, 0.9, 29.26], [-1.59, 0.93, 7.64], [-1.59, 2.76, 9.19], [-1.59, 0.93, 10.75], [-3.18, 0.0, 13.78], [-3.18, 1.83, 15.34], [-3.18, 0.0, 16.89], [-3.18, 1.83, 19.98], [-1.59, 0.92, 21.54], [-3.18, 1.83, 23.09], [-1.59, 0.91, 26.16], [-1.59, 2.74, 27.72], [-1.58, 0.9, 29.27], [-3.18, 3.68, 7.64], [-3.18, 5.51, 9.19], [-3.18, 3.68, 10.75], [-4.77, 2.75, 13.78], [-4.77, 4.59, 15.34], [-4.77, 2.75, 16.89], [-4.77, 4.59, 19.98], [-3.18, 3.67, 21.54], [-4.77, 4.59, 23.09], [-3.18, 3.66, 26.16], [-3.18, 5.49, 27.72], [-3.18, 3.65, 29.27], [-6.36, 3.68, 7.64], [-4.77, -2.74, 9.19], [-6.36, 3.68, 10.75], [0.0, 0.0, 13.78], [-6.36, -3.67, 15.34], [-7.94, 2.75, 16.89], [-6.36, -3.67, 19.98], [-6.36, 3.67, 21.54], [-6.36, -3.67, 23.09], [-6.36, 3.66, 26.16], [-4.77, -2.77, 27.71], [-6.35, 3.65, 29.27], [-6.36, -1.83, 7.64], [-6.36, 0.01, 9.19], [-6.36, -1.82, 10.75], [-1.59, 2.75, 13.78], [-1.59, 4.59, 15.34], [-1.59, 2.75, 16.89], [-1.59, 4.59, 19.98], [-6.36, -1.83, 21.54], [-1.59, 4.59, 23.09], [-6.36, -1.85, 26.16], [-6.36, -0.02, 27.71], [-6.36, -1.85, 29.27], [-1.59, 6.43, 7.64], [-0.0, 0.01, 9.19], [-1.59, 6.43, 10.75], [-3.18, 5.5, 13.78], [-1.59, -0.92, 15.34], [-3.18, 5.5, 16.89], [-1.59, -0.92, 19.98], [-1.59, 6.42, 21.54], [-1.59, -0.92, 23.09], [-1.59, 6.41, 26.16], [-1.59, 8.24, 27.71], [-1.59, 6.41, 29.27], [-2.34, 2.06, 56.26], [-4.75, 2.38, 55.96], [-1.97, 2.38, 53.89], [-1.96, 4.8, 53.61], [-3.27, 1.25, 50.87], [-3.26, 3.67, 50.58], [-6.84, -1.84, 48.48], [-2.88, 4.0, 48.2], [-2.47, 1.99, 45.57], [-4.85, 2.33, 45.28], [-2.08, 2.33, 43.19], [-2.07, 4.75, 42.9], [-3.27, 1.25, 40.27], [-3.26, 3.67, 39.98], [-6.84, -1.84, 37.88], [-2.88, 4.0, 37.6], [-2.44, 2.01, 34.94], [-4.83, 2.35, 34.68], [-2.06, 2.34, 32.57], [-2.04, 4.75, 32.3], [-5.52, -0.69, 56.26], [-1.57, 5.13, 55.96], [-5.15, -0.37, 53.89], [-5.14, 2.04, 53.61], [-6.45, -1.5, 50.87], [-6.44, 0.91, 50.58], [-3.66, 0.91, 48.48], [-6.05, 1.25, 48.2], [-5.64, -0.76, 45.57], [-1.68, 5.08, 45.28], [-5.25, -0.42, 43.19], [-5.25, 1.99, 42.9], [-6.45, -1.5, 40.27], [-6.44, 0.91, 39.98], [-3.66, 0.91, 37.88], [-6.05, 1.25, 37.6], [-5.61, -0.73, 34.92], [-1.65, 5.1, 34.66], [-5.23, -0.4, 32.56], [-5.21, 2.03, 32.32], [-1.55, 7.56, 56.26], [-2.36, -0.37, 55.96], [-7.53, 2.38, 53.89], [-5.93, -3.46, 53.61], [-2.48, 6.75, 50.87], [-0.88, 0.91, 50.58], [-6.05, 3.67, 48.48], [-0.49, 1.25, 48.2], [-1.67, 7.49, 45.57], [-2.47, -0.43, 45.28], [-7.64, 2.33, 43.19], [-6.04, -3.51, 42.9], [-2.48, 6.75, 40.27], [-0.88, 0.91, 39.98], [-6.05, 3.67, 37.88], [-0.49, 1.25, 37.6], [-1.64, 7.52, 34.93], [-2.45, -0.41, 34.68], [-7.62, 2.34, 32.56], [-6.01, -3.49, 32.31], [-4.73, 4.81, 56.26], [-5.54, -3.12, 55.96], [-4.36, 5.13, 53.89], [-2.75, -0.71, 53.61], [-5.65, 4.0, 50.87], [-4.06, -1.84, 50.58], [-2.87, 6.42, 48.48], [-3.67, -1.5, 48.2], [-4.85, 4.74, 45.57], [-5.65, -3.18, 45.28], [-4.46, 5.08, 43.19], [-2.86, -0.76, 42.9], [-5.65, 4.0, 40.27], [-4.06, -1.84, 39.98], [-2.87, 6.42, 37.88], [-3.67, -1.5, 37.6], [-4.82, 4.77, 34.94], [-5.62, -3.15, 34.67], [-4.44, 5.1, 32.57], [-2.82, -0.73, 32.31]], "largest_force_eV_per_A": 0.021}, "run_times": ["structure search with the learned potential PET-MAD and D3 (164 atoms): 173 s on 16 vCPUs (Intel Xeon).", "r²SCAN+rVV10 potentials and edges of a bulk crystal in our DFT code, 2 runs (3 to 8 atoms): 6 to 9 s each on 16 vCPUs (AMD EPYC, Intel Xeon).", "HSE06 band edges of a bulk crystal in our DFT code, 2 runs (3 to 8 atoms): 6 to 17 s each on 16 vCPUs (AMD EPYC).", "r²SCAN+rVV10 relaxation of a slab in our DFT code, 3 runs (80 to 164 atoms): 24 to 267 s each on 16 vCPUs (AMD EPYC, Intel Xeon).", "r²SCAN+rVV10 single point of a slab in our DFT code (164 atoms): 190 s on 60 vCPUs (Intel Xeon).", "r²SCAN+rVV10 single point of a slab in our DFT code, 2 runs (80 to 84 atoms): 62 to 89 s each on 16 vCPUs (AMD EPYC, Intel Xeon)."]}